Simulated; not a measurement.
{"formula": "Rb4HgP2S8", "space_group": "P-1", "property": "effective masses", "method": {"name": "r²SCAN+rVV10 without spin–orbit coupling or phonons, as the bare bands' conductivity masses, averaged over each edge's carriers at 300 K", "program": "The DFT code and BoltzTraP2 26.3.1", "known_error": "In our tests against HSE06 with spin–orbit coupling, r²SCAN's mean masses were 8% off for the electrons of 12 semiconductors and 13% off for the holes of nine, which were mostly too light."}, "notes": ["A carrier's mass is the harmonic mean over directions.", "The distance to the next band is the least at one k-point, among the states within 0.1 eV of the edge.", "Spin–orbit coupling on its heavy atoms can change the masses markedly.", "Coordinates of k are in the reciprocal axes of the conventional cell.", "The remaining notes are on the crystal's structure and ground state.", "The gap in r²SCAN+rVV10 is typically 20 to 30% too narrow, by our tests."], "structure": {"cell": {"a": 6.653, "b": 6.879, "c": 9.191, "alpha": 97.29, "beta": 91.86, "gamma": 92.92}, "sites": [["Rb", "2i", 0.1929, 0.2594, 0.4709], ["Rb", "2i", 0.3881, 0.6822, 0.1559], ["Hg", "1a", 0, 0, 0], ["P", "2i", 0.297, 0.7772, 0.7358], ["S", "2i", 0.1258, 0.5668, 0.8151], ["S", "2i", 0.1497, 0.0482, 0.7775], ["S", "2i", 0.3061, 0.7508, 0.5141], ["S", "2i", 0.4275, 0.1904, 0.1622]], "relaxed_in": "r²SCAN+rVV10", "starting_structure": "a guess, made by putting other elements into another crystal's structure, and relaxing or resizing it with learned potentials"}, "values": {"electron_mass_mₑ": 1.4, "electron_masses_by_direction_mₑ": {"at 20° from [1−10]": 0.89, "at 25° from [110]": 1.1, "at 19° from the normal to the ab plane": 5.6}, "electron_density_of_states_mass_mₑ": 1.8, "effective_density_of_conduction_states_at_300_K_per_cm3": 6.1e+19, "conduction_bottom_at": "zone-boundary point k = (0.5, 0, −0.5)", "distance_to_the_next_conduction_band_eV": 0.06, "hole_mass_mₑ": 1.6, "hole_masses_by_direction_mₑ": {"at 20° from [110]": 0.91, "at 22° from [1−10]": 1.3, "normal to the ab plane": 18}, "hole_density_of_states_mass_mₑ": 2.4, "effective_density_of_valence_states_at_300_K_per_cm3": 9.2e+19, "valence_top_at": "zone-boundary point k = (0.5, 0, −0.5)", "distance_to_the_next_valence_band_eV": 0.05}, "ground_state": {"method": "r²SCAN+rVV10", "program": "dft", "energy_above_hull_meV_per_atom": 0, "magnetic_order": "none"}, "run_times": {"this_property": ["r²SCAN+rVV10 single point with band energies, 5 runs (15 atoms, 24 k-points): from 14 s (bands at 71 k-points) to 39 s (bands at 277 k-points) on 16 vCPUs (Intel Xeon), summing to 2.2 min.", "BoltzTraP2, band interpolation and Boltzmann transport (15 atoms, 7 bands, 583 irreducible k-points): 5 s on 4 vCPUs (AMD EPYC).", "Together these used 36 vCPU-minutes."]}}